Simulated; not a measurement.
{"series": "Vacancies, alone or with a guest, diffusing along the coincidence interface of tetragonal WSi2(110) with N-terminated TiN(111)", "what_changes": "the moving element", "about": "These values are gathered from the members' own records, and the series may have further members that aren't given here. A pair of members is compared in the methods that have both. The methods disagree on it if two put it in opposite orders, each by more than any stated margin, and it's otherwise too close to tell if one is within that margin. Signs are counted likewise. A percentage is null where the mean size is within the margin. Agreement between methods doesn't show that they're right.", "quantities": [{"quantity": "migration barrier in the easiest direction, in eV", "methods_and_checks": ["r²SCAN forms and saddles in the DFT code, from a learned potential's search, with the other methods as single points on those structures, scaled to their own lattices. They're at 0 K, with one defect in a small periodic cell. Each migration barrier counts from the lowest state in its own cell, so an interface that binds the mover can have a higher one than the crystal and still carry more. A migration barrier leaves out the cost of forming the defect. Antisites weren't sought beside a guest, while one of the host's own defects stands for any small group that was found with that atom less or more. Guests weren't tried inside the liner or cap. This sort missed its lab check, of activation energies along wires' interfaces. Differences between liners or caps were off by 0.39 eV, or 128% of their measured size. Real liners and caps are often amorphous, and ours are crystals."], "members": [{"member": "the Si vacancy", "r²SCAN": 1.21, "PBEsol": 0.84, "RPBE": 1.03}, {"member": "S in place of Si, with one Si vacancy", "r²SCAN": 2.4, "PBEsol": 2.21, "RPBE": 2.14}, {"member": "the W vacancy", "r²SCAN": 2.43, "PBEsol": 2.32, "RPBE": 2.32}], "agreement": {"margin": 0.05, "all methods": {"on_each_member's_sign": {"agree": 3, "disagree": 0}, "on_each_pair's_order": {"agree": 2, "disagree": 0, "too_close_to_tell": 1}}, "PBEsol against r²SCAN": {"on_each_member's_sign": {"agree": 3, "disagree": 0}, "on_each_pair's_order": {"agree": 2, "disagree": 0, "too_close_to_tell": 1}, "mean_difference": -0.223, "mean_absolute_difference_as_percent_of_the_mean_size": 11.1, "mean_absolute_difference_in_changes_between_members_as_percent_of_their_mean_size": 21.3}, "RPBE against r²SCAN": {"on_each_member's_sign": {"agree": 3, "disagree": 0}, "on_each_pair's_order": {"agree": 2, "disagree": 0, "too_close_to_tell": 1}, "mean_difference": -0.183, "mean_absolute_difference_as_percent_of_the_mean_size": 9.1, "mean_absolute_difference_in_changes_between_members_as_percent_of_their_mean_size": 12.3}}}, {"quantity": "segregation energy of the lowest state, in eV (negative where it's bound)", "methods_and_checks": ["r²SCAN forms and saddles in the DFT code, from a learned potential's search, with the other methods as single points on those structures, scaled to their own lattices. They're at 0 K, with one defect in a small periodic cell. Each migration barrier counts from the lowest state in its own cell, so an interface that binds the mover can have a higher one than the crystal and still carry more. A migration barrier leaves out the cost of forming the defect. Antisites weren't sought beside a guest, while one of the host's own defects stands for any small group that was found with that atom less or more. Guests weren't tried inside the liner or cap. This sort missed its lab check, of activation energies along wires' interfaces. Differences between liners or caps were off by 0.39 eV, or 128% of their measured size. Real liners and caps are often amorphous, and ours are crystals. The perfect crystal's energy, from which a segregation energy counts, is corrected to a cell of 432 sites, by a method's own change there, or else by that of r²SCAN (or RPBE, for RPBE+D4). In MoSi2 and WSi2 a defect's energy can converge slowly with the cell's size. So a weak binding's sign may differ at a lower coverage. "], "members": [{"member": "the Si vacancy", "r²SCAN": -0.8, "PBEsol": -0.48, "RPBE": -0.66}, {"member": "S in place of Si, with one Si vacancy", "r²SCAN": -1.72, "PBEsol": -1.57, "RPBE": -1.54}, {"member": "the W vacancy", "r²SCAN": -2.81, "PBEsol": -2.22, "RPBE": -2.42}], "agreement": {"margin": 0.05, "all methods": {"on_each_member's_sign": {"agree": 3, "disagree": 0}, "on_each_pair's_order": {"agree": 3, "disagree": 0}}, "PBEsol against r²SCAN": {"on_each_member's_sign": {"agree": 3, "disagree": 0}, "on_each_pair's_order": {"agree": 3, "disagree": 0}, "mean_difference": 0.353, "mean_absolute_difference_as_percent_of_the_mean_size": 19.9, "mean_absolute_difference_in_changes_between_members_as_percent_of_their_mean_size": 21.9}, "RPBE against r²SCAN": {"on_each_member's_sign": {"agree": 3, "disagree": 0}, "on_each_pair's_order": {"agree": 3, "disagree": 0}, "mean_difference": 0.237, "mean_absolute_difference_as_percent_of_the_mean_size": 13.3, "mean_absolute_difference_in_changes_between_members_as_percent_of_their_mean_size": 12.4}}}, {"quantity": "migration barrier in the easiest direction less the perfect crystal's, in eV", "methods_and_checks": ["r²SCAN forms and saddles in the DFT code, from a learned potential's search, with the other methods as single points on those structures, scaled to their own lattices. They're at 0 K, with one defect in a small periodic cell. Each migration barrier counts from the lowest state in its own cell, so an interface that binds the mover can have a higher one than the crystal and still carry more. A migration barrier leaves out the cost of forming the defect. Antisites weren't sought beside a guest, while one of the host's own defects stands for any small group that was found with that atom less or more. Guests weren't tried inside the liner or cap. This sort missed its lab check, of activation energies along wires' interfaces. Differences between liners or caps were off by 0.39 eV, or 128% of their measured size. Real liners and caps are often amorphous, and ours are crystals."], "members": [{"member": "the Si vacancy", "r²SCAN": 0.53, "PBEsol": 0.17, "RPBE": 0.4}, {"member": "S in place of Si, with one Si vacancy", "r²SCAN": 1.13, "PBEsol": 0.99, "RPBE": 0.97}, {"member": "the W vacancy", "r²SCAN": -3.97, "PBEsol": -3.71, "RPBE": -3.43}], "agreement": {"margin": 0.05, "all methods": {"on_each_member's_sign": {"agree": 3, "disagree": 0}, "on_each_pair's_order": {"agree": 3, "disagree": 0}}, "PBEsol against r²SCAN": {"on_each_member's_sign": {"agree": 3, "disagree": 0}, "on_each_pair's_order": {"agree": 3, "disagree": 0}, "mean_difference": -0.08, "mean_absolute_difference_as_percent_of_the_mean_size": 13.5, "mean_absolute_difference_in_changes_between_members_as_percent_of_their_mean_size": 12.2}, "RPBE against r²SCAN": {"on_each_member's_sign": {"agree": 3, "disagree": 0}, "on_each_pair's_order": {"agree": 3, "disagree": 0}, "mean_difference": 0.0833, "mean_absolute_difference_as_percent_of_the_mean_size": 14.7, "mean_absolute_difference_in_changes_between_members_as_percent_of_their_mean_size": 13.7}}}, {"quantity": "activation energy of that mover's dilute flux in the easiest direction less the perfect crystal's, in eV (with the segregation energy counted)", "methods_and_checks": ["r²SCAN forms and saddles in the DFT code, from a learned potential's search, with the other methods as single points on those structures, scaled to their own lattices. They're at 0 K, with one defect in a small periodic cell. Each migration barrier counts from the lowest state in its own cell, so an interface that binds the mover can have a higher one than the crystal and still carry more. A migration barrier leaves out the cost of forming the defect. Antisites weren't sought beside a guest, while one of the host's own defects stands for any small group that was found with that atom less or more. Guests weren't tried inside the liner or cap. This sort missed its lab check, of activation energies along wires' interfaces. Differences between liners or caps were off by 0.39 eV, or 128% of their measured size. Real liners and caps are often amorphous, and ours are crystals. The perfect crystal's energy, from which a segregation energy counts, is corrected to a cell of 432 sites, by a method's own change there, or else by that of r²SCAN (or RPBE, for RPBE+D4). In MoSi2 and WSi2 a defect's energy can converge slowly with the cell's size. So a weak binding's sign may differ at a lower coverage. "], "members": [{"member": "the Si vacancy", "r²SCAN": -0.27, "PBEsol": -0.31, "RPBE": -0.26}, {"member": "S in place of Si, with one Si vacancy", "r²SCAN": -0.59, "PBEsol": -0.59, "RPBE": -0.57}, {"member": "the W vacancy", "r²SCAN": -6.78, "PBEsol": -5.93, "RPBE": -5.85}], "agreement": {"margin": 0.05, "all methods": {"on_each_member's_sign": {"agree": 3, "disagree": 0}, "on_each_pair's_order": {"agree": 3, "disagree": 0}}, "PBEsol against r²SCAN": {"on_each_member's_sign": {"agree": 3, "disagree": 0}, "on_each_pair's_order": {"agree": 3, "disagree": 0}, "mean_difference": 0.27, "mean_absolute_difference_as_percent_of_the_mean_size": 11.6, "mean_absolute_difference_in_changes_between_members_as_percent_of_their_mean_size": 13.7}, "RPBE against r²SCAN": {"on_each_member's_sign": {"agree": 3, "disagree": 0}, "on_each_pair's_order": {"agree": 3, "disagree": 0}, "mean_difference": 0.32, "mean_absolute_difference_as_percent_of_the_mean_size": 12.6, "mean_absolute_difference_in_changes_between_members_as_percent_of_their_mean_size": 14.1}}}]}